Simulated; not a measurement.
{"formula": "Cs2BaP4O12", "space_group": "I-4", "property": "orbital make-up of the electronic states", "method": {"name": "r²SCAN, with Löwdin's projections of the states", "program": "our DFT code", "known_error": "In our tests on 61 crystals, our DFT code and VASP agreed within 0.05 eV on a centre and 1 point on a share nine times in ten, but another choice of orbitals often changes a share by 10 to 60% of itself, and typically moves a centre by 0.1 eV, or by 0.3 for an early metal's d and 0.7 for a metal's p."}, "notes": ["Our DFT code projects the states on free atoms' orbitals, made orthogonal by Löwdin's method, and our own script averages over energy, so counts and shares are approximate.", "A shell's centre is the mean energy of the middle 80% of its filled states, over all its element's atoms, and its marks are the means around their 10% and 90% points. Its count includes its share of the bonds, so a formally empty shell has one too.", "What a shell has below the lowest energy that is counted, as in the 2s bands of N, O and F, is left out, so its count can be short.", "Energies are from the valence-band top, and states are counted down to −12 eV, or −17 for Cs 5p and Ba 5p. A shell may have gaps between its marks, so its centre is a mean and needn't be a level. Weight in a distant band can pull a mark far out, and the centre too.", "The shares of the highest filled and the lowest empty state are means over any states that are degenerate with them. Those within 0.3 eV can differ, since a flatter band nearby can outweigh that state.", "The empty d shell of Ba is projected on for the shares, and not for the counts.", "The empty d shell of Cs isn't projected on, so the other atoms' shares take in part of that weight.", "The d shell of Ba is wide enough to take in part of the neighbours' states, so its weight in the filled states can be too high.", "These states are calculated without spin–orbit coupling, which would split Ba 5p and Cs 5p.", "The remaining notes are on the crystal's structure and ground state.", "The gap in r²SCAN is typically 20 to 30% too narrow, by our tests."], "caution": "Some of these results are doubtful; see the notes after them.", "values": {"filled_shells": {"Cs 5p": {"electrons_per_atom": 6.0, "centre_eV": -5.36, "lower_mark_eV": -5.9, "upper_mark_eV": -4.1}, "Ba 5p": {"electrons_per_atom": 5.9, "centre_eV": -9.33, "lower_mark_eV": -9.6, "upper_mark_eV": -7.5}, "P 3p": {"electrons_per_atom": 1.2, "centre_eV": -4.96, "lower_mark_eV": -9.2, "upper_mark_eV": -1.3}, "O 2p": {"electrons_per_atom": 5.1, "centre_eV": -2.19, "lower_mark_eV": -6.6, "upper_mark_eV": -0.1}}, "shares_within_0.3_eV_of_the_valence_band_top_percent": {"O 2p": 95, "Ba 5d": 1, "P 3p": 1, "the rest": 3}, "shares_within_0.3_eV_of_the_conduction_band_bottom_percent": {"O 2p": 3, "the rest": 97}, "shares_of_the_highest_filled_state_percent": {"O 2p": 95, "P 3p": 1, "Ba 5d": 1, "the rest": 3}, "shares_of_the_lowest_empty_state_percent": {"O 2p": 2, "the rest": 98}}, "structure": {"cell": {"a": 7.94, "c": 10.88}, "sites": [["Cs", "4e", 0, 0, 0.175], ["Ba", "2c", 0, 0.5, 0.25], ["P", "8g", 0.157, 0.2038, 0.5247], ["O", "8g", 0.0401, 0.8149, 0.5616], ["O", "8g", 0.1462, 0.6833, 0.0544], ["O", "8g", 0.1849, 0.7493, 0.3576]], "relaxed_in": "r²SCAN", "starting_structure": "a guess, made by putting other elements into a known structure and scaling its cell"}, "ground_state": {"method": "r²SCAN", "program": "our DFT code", "energy_above_hull_meV_per_atom": 0, "magnetic_order": "none"}, "notes_on_the_results": {"notes": ["The highest energy at which Cs 5p holds most of the states is −5.23 eV, with no empty range between that and the next filled states. The highest energy at which Ba 5p holds most of the states is −9.23 eV, and the next band begins 0.10 eV above that.", "The rest of the states lies in shells that aren't named, such as most elements' outer s, or in no orbital, as between the atoms. At the conduction-band bottom it is so large that the named shells are a poor description. Most metals' empty p shells aren't projected on, so their neighbours' counts and shares take in part of that weight."]}, "run_times": {"this_property": ["Our DFT code, r²SCAN single point with density of states, 2 runs (19 atoms, 5×5×5 k-mesh, 10×10×10 k-mesh for the density of states): 84 s to 1.8 min each on 16 vCPUs (Intel Xeon).", "Of these, the runs added for the analysis of the shells (methods run: r²SCAN) used 28 vCPU-minutes.", "Of these, the runs added for the analysis of the band edges (methods run: r²SCAN) used 22 vCPU-minutes.", "A calculation may also rest on runs that weren't added for it."]}}